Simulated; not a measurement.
{"material": "Pnma GeS(100) on F-43m BP(100)", "family": "junctions of semiconductors and insulators", "design": {"substrate": "BP", "film": "GeS", "fit": 1}, "method": "One abrupt interface between two stoichiometric slabs in vacuum, at 0 K, with the film strained to the substrate. Indices are on the axes of each space group's standard setting. Each crystal was relaxed beforehand in r²SCAN+rVV10 in VASP. The learned potential PET-MAD ranked its faces and endings, and with D3 chose the arrangement, and but for magnetic metals and some other magnets set the film's thinning and inner displacements and each slab's far face, which DFT holds as they are. r²SCAN+rVV10 in our DFT code (PAW, 480 eV, dipole correction) relaxed up to 6 Å on each side of the interface, and the same atoms of each slab alone, for up to three pairs of endings. The values are those of the pair whose joined cell has the lowest energy in that DFT, once their unlike far faces are allowed for. The joined cells have the same atoms, and what one far face costs more than another is taken from single points of the same method, on slabs as wide as one repeat of the ending, which have those far faces, as the potential relaxed them, under the same top. Band edges are those of the unstrained bulk crystals in HSE06, plus any spin–orbit shift, lined up by the atoms' potentials in each slab's middle, and followed to the interface along any field there. The spin–orbit shifts of GeS are from r²SCAN in VASP.", "check_against_measurements": {"summary": "The valence offsets were compared with published measurements on 103 pairs, whatever face was measured, and the conduction offsets on 40, many of them derived from measured gaps. They were 0.91 and 0.93 eV off (root mean square). Half of the valence offsets were within 0.38 eV, but 19 missed by over 1 eV, and the worst by 3.9 eV. Sorted afterwards, those with a face that is said to be made neutral by a partly filled plane, or with a warning of a field, did no better than predicting no change, and those with a gap of over 6 eV were about 1.2 eV off. The work and the dipole are unchecked. About a fifth of the library was added after this comparison: most of its magnets, ordered alloys and semimetals, every crystal of over 24 atoms, and those with Pr, Nd or a noble gas.", "properties": {"valence offset": {"bar": "missed, with a mean error in a change of 0.92 eV, against a bar of 0.35 and 1.76 for predicting no change", "least_change_taken_as_resolved": "0.95 eV"}, "conduction offset": {"bar": "missed, with a mean error in a change of 0.70 eV, against a bar of 0.35 and 1.42 for predicting no change", "least_change_taken_as_resolved": "0.95 eV"}}}, "known_limit": "Our DFT code often warns that a k-mesh, which is shifted off Γ, lacks the crystal's symmetry. For 107 bulk crystals with that warning, the HSE06 gaps were within 0.1 eV of VASP's. Its effect on the slabs is untested.", "warnings": ["Nothing tests how far the two crystals would react in time, or whether this interface could be grown. Other faces, endings or oxygen contents can give very different values."], "caution": "Some of these results are doubtful; see the notes after them.", "substrate": {"formula": "BP", "space_group": "F-43m", "lattice_lengths_A": [4.527, 4.527, 4.527], "face": "(100)", "cells_in_the_ending": 2, "outer_planes_before_relaxing": "B, P₂ at 1.1 Å, B₂ at 2.3 Å", "on_the_relaxed_bare_face": "each element's outermost atom lies at a depth of 0.0 Å for B and 0.2 Å for P", "hse06_gap_eV": 1.95, "r2scan_rvv10_gap_without_spin_orbit_coupling_eV": 1.38, "spin_orbit_coupling_included": false, "bare_ionisation_energy_eV": null, "bare_electron_affinity_eV": null}, "film": {"formula": "GeS", "space_group": "Pnma", "lattice_lengths_A": [10.519, 3.602, 4.409], "face": "(100)", "cells_in_the_ending": 1, "outer_planes_before_relaxing": "GeS, GeS at 2.5 Å", "on_the_relaxed_bare_face": "each element's outermost atom lies at a depth of 0.0 Å for Ge and 0.3 Å for S", "note": "The lattice lengths are the unstrained crystal's, and the bare levels the strained film's.", "hse06_gap_eV": 1.69, "r2scan_rvv10_gap_without_spin_orbit_coupling_eV": 1.3, "spin_orbit_coupling_included": true, "bare_ionisation_energy_eV": 5.21, "bare_electron_affinity_eV": 3.52}, "fit": "5 cells of GeS(100) on 8 of BP(100), with [001] along [001], in 82.0 Å² and 260 atoms; the film is strained by +2.7% and +0.5% in the plane and −0.7% along its normal", "values": {"valence_offset_eV": -0.05, "conduction_offset_eV": -0.31, "work_of_separation_J_per_m2": null, "shortest_distance_across_A": 1.83, "interface_dipole_eV": null, "alignment": "between types I and II, as the two valence edges are nearly level"}, "standard_errors": {}, "definitions": {"valence_offset_eV": "The film's valence edge less the substrate's.", "conduction_offset_eV": "The film's conduction edge less the substrate's.", "work_of_separation_J_per_m2": "The energy to part the interface into two relaxed slabs, with the film still strained.", "shortest_distance_across_A": "The shortest distance between an atom of the substrate and one of the film.", "interface_dipole_eV": "How far joining raises the film's levels against the substrate's, from where a common vacuum level puts them."}, "search": ["BP(100) is made neutral by a partly filled outer plane, and ends, before relaxing and in 2 cells of its face, in B, P₂ at 1.1 Å, B₂ at 2.3 Å", "GeS ends, before relaxing and in one cell of its face, in GeS, GeS at 2.5 Å"], "other_endings": null, "bonding": "shortest distance across 1.83 Å (S–B, the film's atom first); contacts within 1.17 times their covalent radii and 0.7 Å of both atoms' shortest: S–B 4.9 per nm² at 1.83–1.97 Å, Ge–B 4.9 per nm² at 2.08–2.22 Å, Ge–P 9.8 per nm² at 2.31–2.42 Å", "structure": {"cell_A": [[3.201, 3.201, 0.0], [-12.804, 12.804, 0.0], [0.0, 0.0, 60.48]], "symbols": "B P P B B P P B B P P B B P P B B P P B B P P B B P P B B P P B B P P B B P P B B P P B B P P B B P P B B P P B B P P B B P P B B P P B B P P B B P P B B P P B B P P B B P P B B P P B B P P B B P P B B P P B B P P B B P P B B P P B B P P B B P P B B P P B B P P B B P P B B P P B B P P B B P P B B P P B B P P B B P P B Ge S S Ge Ge S S Ge Ge S S Ge Ge S S Ge Ge S S Ge Ge S S Ge Ge S S Ge Ge S S Ge Ge S S Ge Ge S S Ge Ge S S Ge Ge S S Ge Ge S S Ge Ge S S Ge Ge S S Ge Ge S S Ge Ge S S Ge Ge S S Ge Ge S S Ge Ge S S Ge Ge S S Ge Ge S S Ge Ge S S Ge Ge S S Ge Ge S S Ge", "substrate_atoms": 160, "positions_from_the_learned_potential_A": [[3.2, 3.2, 6.67], [0.0, 4.65, 6.95], [-0.0, 1.74, 6.95], [-1.6, 4.8, 8.14], [-1.6, 1.6, 8.15], [-1.6, 3.2, 9.29], [1.6, 3.2, 9.29], [-12.8, 12.8, 10.41], [0.0, 3.2, 10.41], [0.0, 4.8, 11.55], [0.0, 1.6, 11.55], [-1.6, 4.8, 12.68], [-1.6, 1.6, 12.68], [-1.6, 3.2, 13.81], [1.6, 3.2, 13.81], [-3.2, 3.2, 14.94], [0.0, 3.2, 14.94], [-0.0, 4.8, 16.07], [0.0, 1.6, 16.07], [1.6, 1.6, 17.2], [-1.6, 1.6, 17.2], [-1.6, 3.2, 18.34], [1.6, 3.2, 18.34], [-12.8, 12.8, 19.47], [0.0, 3.2, 19.47], [0.0, 4.8, 20.6], [0.0, 1.6, 20.6], [-1.6, 4.8, 21.73], [-1.6, 1.6, 21.73], [-1.59, 3.21, 22.85], [1.6, 3.19, 22.86], [3.19, 3.19, 23.99], [0.0, 3.2, 24.0], [0.05, 4.81, 25.12], [-0.03, 1.59, 25.12], [1.55, 1.6, 26.2], [-1.6, 1.6, 26.33], [-1.47, 3.25, 27.46], [1.54, 3.12, 27.4], [0.06, 3.05, 28.66], [-0.01, 6.4, 6.67], [-3.2, 7.85, 6.95], [-3.2, 4.94, 6.95], [-4.8, 8.0, 8.14], [-4.8, 4.8, 8.15], [-4.8, 6.4, 9.29], [-1.6, 6.4, 9.29], [-3.2, 3.2, 10.41], [-3.2, 6.4, 10.41], [-3.2, 8.0, 11.55], [-3.2, 4.8, 11.55], [-4.8, 8.0, 12.68], [-4.8, 4.8, 12.68], [-4.8, 6.4, 13.81], [-1.6, 6.4, 13.81], [-6.4, 6.4, 14.94], [-3.2, 6.4, 14.94], [-3.2, 8.0, 16.07], [-3.2, 4.8, 16.07], [-1.6, 4.8, 17.2], [-4.8, 4.8, 17.2], [-4.8, 6.4, 18.34], [-1.6, 6.4, 18.34], [-3.2, 3.2, 19.47], [-3.2, 6.4, 19.47], [-3.2, 8.0, 20.6], [-3.2, 4.8, 20.6], [-4.8, 8.0, 21.73], [-4.8, 4.8, 21.73], [-4.8, 6.4, 22.86], [-1.59, 6.4, 22.86], [-3.18, 3.2, 23.99], [-3.2, 6.4, 23.99], [-3.23, 8.01, 25.1], [-3.18, 4.79, 25.13], [-1.51, 4.81, 26.24], [-1.64, 8.01, 26.2], [-4.79, 6.38, 27.35], [-1.66, 6.42, 27.32], [-3.21, 6.17, 28.4], [-3.21, 9.6, 6.67], [-6.4, 11.06, 6.95], [-6.4, 8.14, 6.95], [-8.0, 11.2, 8.14], [-8.0, 8.0, 8.15], [-8.0, 9.6, 9.29], [-4.8, 9.6, 9.29], [-6.4, 6.4, 10.41], [-6.4, 9.6, 10.41], [-6.4, 11.2, 11.55], [-6.4, 8.0, 11.55], [-8.0, 11.2, 12.68], [-8.0, 8.0, 12.68], [-8.0, 9.6, 13.81], [-4.8, 9.6, 13.81], [-9.6, 9.6, 14.94], [-6.4, 9.6, 14.94], [-6.4, 11.2, 16.07], [-6.4, 8.0, 16.07], [-4.8, 8.0, 17.2], [-4.8, 11.2, 17.2], [-8.0, 9.6, 18.34], [-4.8, 9.6, 18.34], [-6.4, 6.4, 19.47], [-6.4, 9.6, 19.47], [-6.4, 11.2, 20.6], [-6.4, 8.0, 20.6], [-8.0, 11.2, 21.73], [-4.8, 11.2, 21.73], [-8.01, 9.6, 22.86], [-4.81, 9.61, 22.86], [-6.41, 6.41, 23.98], [-6.41, 9.61, 24.0], [-6.42, 11.21, 25.15], [-6.41, 8.0, 25.12], [-4.82, 8.01, 26.27], [-7.98, 8.0, 26.27], [-7.98, 9.62, 27.39], [-4.85, 9.62, 27.42], [-6.44, 9.88, 28.48], [-6.41, 12.8, 6.67], [-9.6, 14.26, 6.95], [-9.6, 11.34, 6.95], [-11.2, 14.4, 8.14], [-11.2, 11.21, 8.15], [-11.2, 12.8, 9.29], [-8.0, 12.8, 9.29], [-9.6, 9.6, 10.41], [-9.6, 12.8, 10.41], [-9.6, 14.4, 11.55], [-9.6, 11.2, 11.55], [-11.2, 14.4, 12.68], [-11.2, 11.2, 12.68], [-11.2, 12.8, 13.81], [-8.0, 12.8, 13.81], [-12.8, 12.8, 14.94], [-9.6, 12.8, 14.94], [-9.6, 14.4, 16.07], [-9.6, 11.2, 16.07], [-8.0, 11.2, 17.2], [-8.0, 14.4, 17.2], [-11.2, 12.8, 18.34], [-8.0, 12.8, 18.34], [-9.6, 9.6, 19.47], [-9.6, 12.8, 19.47], [-9.6, 14.4, 20.6], [-9.6, 11.2, 20.6], [1.6, 1.6, 21.73], [-8.0, 14.4, 21.73], [-11.21, 12.81, 22.86], [-8.0, 12.8, 22.86], [-6.4, 12.79, 23.99], [-9.61, 12.8, 23.98], [-9.6, 14.4, 25.13], [-9.61, 11.19, 25.08], [-8.08, 11.22, 26.26], [-11.15, 11.19, 26.25], [-11.13, 12.84, 27.31], [-8.06, 12.81, 27.44], [-9.64, 13.06, 28.49], [-9.79, 11.67, 53.81], [-7.37, 11.52, 53.5], [-10.24, 11.21, 51.48], [-6.89, 12.0, 51.18], [-8.96, 12.5, 48.5], [-8.81, 10.1, 48.19], [-8.49, 12.98, 46.15], [-9.28, 9.63, 45.85], [-9.72, 11.79, 43.27], [-7.31, 11.63, 42.97], [-10.19, 11.31, 40.93], [-6.83, 12.1, 40.62], [-8.96, 12.5, 38.05], [-8.81, 10.1, 37.74], [-8.49, 12.98, 35.7], [-9.28, 9.63, 35.4], [-8.99, 12.25, 31.95], [-6.64, 12.26, 31.13], [-9.98, 11.91, 29.86], [-6.41, 11.97, 28.87], [0.46, 1.43, 53.81], [-9.93, 14.08, 53.5], [-0.0, 0.97, 51.48], [-9.45, 14.56, 51.18], [1.28, 2.26, 48.5], [-11.37, 12.66, 48.19], [1.75, 2.74, 46.15], [-11.84, 12.19, 45.85], [0.53, 1.54, 43.27], [-9.87, 14.19, 42.97], [0.06, 1.07, 40.93], [-9.39, 14.66, 40.62], [1.28, 2.26, 38.05], [-11.37, 12.66, 37.74], [1.75, 2.74, 35.7], [-11.84, 12.19, 35.4], [1.12, 1.56, 32.77], [-9.55, 14.56, 32.01], [-0.1, 1.47, 29.86], [-9.51, 15.33, 28.81], [-2.1, 3.99, 53.81], [0.31, 3.84, 53.5], [-2.56, 3.53, 51.48], [0.79, 4.32, 51.18], [-1.28, 4.82, 48.5], [-1.13, 2.41, 48.19], [-0.81, 5.3, 46.15], [-1.6, 1.94, 45.85], [-2.03, 4.1, 43.27], [0.37, 3.95, 42.97], [-2.5, 3.63, 40.93], [0.85, 4.42, 40.62], [-1.28, 4.82, 38.05], [-1.13, 2.41, 37.74], [-0.81, 5.3, 35.7], [-1.6, 1.94, 35.4], [-2.09, 4.56, 33.44], [0.57, 3.87, 32.43], [-2.95, 3.33, 30.73], [0.71, 4.41, 30.27], [-4.66, 6.55, 53.81], [-2.25, 6.4, 53.5], [-5.12, 6.09, 51.48], [-1.77, 6.88, 51.18], [-3.84, 7.38, 48.5], [-3.69, 4.97, 48.19], [-3.37, 7.86, 46.15], [-4.16, 4.5, 45.85], [-4.59, 6.66, 43.27], [-2.19, 6.51, 42.97], [-5.07, 6.19, 40.93], [-1.71, 6.98, 40.62], [-3.84, 7.38, 38.05], [-3.69, 4.97, 37.74], [-3.37, 7.86, 35.7], [-4.16, 4.5, 35.4], [-4.38, 7.16, 31.91], [-2.19, 6.71, 32.9], [-3.05, 7.36, 29.82], [-3.22, 4.07, 28.7], [-7.22, 9.11, 53.81], [-4.81, 8.96, 53.5], [-7.68, 8.65, 51.48], [-4.33, 9.44, 51.18], [-6.4, 9.94, 48.5], [-6.25, 7.54, 48.19], [-5.93, 10.42, 46.15], [-6.72, 7.07, 45.85], [-7.16, 9.22, 43.27], [-4.75, 9.07, 42.97], [-7.63, 8.75, 40.93], [-4.27, 9.54, 40.62], [-6.4, 9.94, 38.05], [-6.25, 7.54, 37.74], [-5.93, 10.42, 35.7], [-6.72, 7.07, 35.4], [-6.57, 9.94, 32.13], [-4.3, 9.46, 32.4], [-6.64, 8.83, 30.0], [-6.39, 6.42, 29.1]], "relaxed_positions_A": [[3.2, 3.2, 6.67], [0.0, 4.65, 6.95], [-0.0, 1.74, 6.95], [-1.6, 4.8, 8.14], [-1.6, 1.6, 8.15], [-1.6, 3.2, 9.29], [1.6, 3.2, 9.29], [-12.8, 12.8, 10.41], [0.0, 3.2, 10.41], [0.0, 4.8, 11.55], [0.0, 1.6, 11.55], [-1.6, 4.8, 12.68], [-1.6, 1.6, 12.68], [-1.6, 3.2, 13.81], [1.6, 3.2, 13.81], [-3.2, 3.2, 14.94], [0.0, 3.2, 14.94], [0.0, 4.8, 16.07], [0.0, 1.6, 16.07], [1.6, 1.6, 17.2], [-1.6, 1.6, 17.2], [-1.6, 3.2, 18.34], [1.6, 3.2, 18.34], [-12.8, 12.8, 19.47], [0.0, 3.2, 19.47], [0.0, 4.8, 20.6], [0.0, 1.6, 20.6], [-1.6, 4.8, 21.73], [-1.6, 1.6, 21.73], [-1.59, 3.21, 22.86], [1.59, 3.19, 22.87], [3.19, 3.19, 24.01], [0.0, 3.2, 24.01], [0.04, 4.81, 25.14], [-0.03, 1.59, 25.15], [1.55, 1.59, 26.25], [-1.59, 1.59, 26.37], [-1.49, 3.27, 27.48], [1.57, 3.11, 27.47], [0.06, 3.14, 28.69], [-0.01, 6.4, 6.67], [-3.2, 7.85, 6.95], [-3.2, 4.94, 6.95], [-4.8, 8.0, 8.14], [-4.8, 4.8, 8.15], [-4.8, 6.4, 9.29], [-1.6, 6.4, 9.29], [-3.2, 3.2, 10.41], [-3.2, 6.4, 10.41], [-3.2, 8.0, 11.55], [-3.2, 4.8, 11.55], [-4.8, 8.0, 12.68], [-4.8, 4.8, 12.68], [-4.8, 6.4, 13.81], [-1.6, 6.4, 13.81], [-6.4, 6.4, 14.94], [-3.2, 6.4, 14.94], [-3.2, 8.0, 16.07], [-3.2, 4.8, 16.07], [-1.6, 4.8, 17.2], [-4.8, 4.8, 17.2], [-4.8, 6.4, 18.34], [-1.6, 6.4, 18.34], [-3.2, 3.2, 19.47], [-3.2, 6.4, 19.47], [-3.2, 8.0, 20.6], [-3.2, 4.8, 20.6], [-4.8, 8.0, 21.73], [-4.8, 4.8, 21.73], [-4.8, 6.4, 22.86], [-1.6, 6.4, 22.87], [-3.18, 3.2, 24.0], [-3.2, 6.41, 24.0], [-3.24, 8.02, 25.11], [-3.19, 4.8, 25.13], [-1.52, 4.81, 26.25], [-1.64, 8.02, 26.2], [-4.83, 6.38, 27.36], [-1.68, 6.42, 27.32], [-3.24, 6.17, 28.39], [-3.21, 9.6, 6.67], [-6.4, 11.06, 6.95], [-6.4, 8.14, 6.95], [-8.0, 11.2, 8.14], [-8.0, 8.0, 8.15], [-8.0, 9.6, 9.29], [-4.8, 9.6, 9.29], [-6.4, 6.4, 10.41], [-6.4, 9.6, 10.41], [-6.4, 11.2, 11.55], [-6.4, 8.0, 11.55], [-8.0, 11.2, 12.68], [-8.0, 8.0, 12.68], [-8.0, 9.6, 13.81], [-4.8, 9.6, 13.81], [-9.6, 9.6, 14.94], [-6.4, 9.6, 14.94], [-6.4, 11.2, 16.07], [-6.4, 8.0, 16.07], [-4.8, 8.0, 17.2], [-4.8, 11.2, 17.2], [-8.0, 9.6, 18.34], [-4.8, 9.6, 18.34], [-6.4, 6.4, 19.47], [-6.4, 9.6, 19.47], [-6.4, 11.2, 20.6], [-6.4, 8.0, 20.6], [-8.0, 11.2, 21.73], [-4.8, 11.2, 21.73], [-8.0, 9.6, 22.86], [-4.81, 9.61, 22.86], [-6.41, 6.41, 23.99], [-6.4, 9.61, 24.01], [-6.4, 11.21, 25.15], [-6.41, 8.01, 25.14], [-4.83, 8.03, 26.3], [-7.98, 8.01, 26.3], [-7.97, 9.64, 27.39], [-4.85, 9.62, 27.49], [-6.46, 9.94, 28.54], [-6.41, 12.8, 6.67], [-9.6, 14.26, 6.95], [-9.6, 11.34, 6.95], [-11.2, 14.4, 8.14], [-11.2, 11.21, 8.15], [-11.2, 12.8, 9.29], [-8.0, 12.8, 9.29], [-9.6, 9.6, 10.41], [-9.6, 12.8, 10.41], [-9.6, 14.4, 11.55], [-9.6, 11.2, 11.55], [-11.2, 14.4, 12.68], [-11.2, 11.2, 12.68], [-11.2, 12.8, 13.81], [-8.0, 12.8, 13.81], [-12.8, 12.8, 14.94], [-9.6, 12.8, 14.94], [-9.6, 14.4, 16.07], [-9.6, 11.2, 16.07], [-8.0, 11.2, 17.2], [-8.0, 14.4, 17.2], [-11.2, 12.8, 18.34], [-8.0, 12.8, 18.34], [-9.6, 9.6, 19.47], [-9.6, 12.8, 19.47], [-9.6, 14.4, 20.6], [-9.6, 11.2, 20.6], [1.6, 1.6, 21.73], [-8.0, 14.4, 21.73], [-11.21, 12.81, 22.86], [-8.0, 12.8, 22.86], [-6.4, 12.79, 23.98], [-9.61, 12.81, 23.98], [-9.61, 14.39, 25.14], [-9.6, 11.2, 25.08], [-8.06, 11.21, 26.23], [-11.16, 11.18, 26.23], [-11.16, 12.79, 27.33], [-8.03, 12.79, 27.39], [-9.62, 12.98, 28.43], [-9.83, 11.66, 53.78], [-7.41, 11.51, 53.47], [-10.29, 11.2, 51.46], [-6.93, 11.99, 51.15], [-9.0, 12.49, 48.47], [-8.85, 10.09, 48.17], [-8.53, 12.97, 46.13], [-9.32, 9.62, 45.82], [-9.76, 11.78, 43.25], [-7.35, 11.62, 42.95], [-10.23, 11.3, 40.91], [-6.87, 12.09, 40.6], [-9.0, 12.49, 38.02], [-8.85, 10.09, 37.72], [-8.53, 12.97, 35.68], [-9.32, 9.62, 35.37], [-9.1, 12.35, 31.87], [-6.77, 12.26, 31.26], [-9.88, 11.74, 29.75], [-6.38, 12.03, 28.92], [0.42, 1.42, 53.78], [-9.97, 14.07, 53.47], [-0.04, 0.96, 51.46], [-9.49, 14.55, 51.15], [1.24, 2.25, 48.47], [-11.41, 12.65, 48.17], [1.71, 2.73, 46.13], [-11.88, 12.18, 45.82], [0.49, 1.53, 43.25], [-9.91, 14.18, 42.95], [0.02, 1.06, 40.91], [-9.44, 14.65, 40.6], [1.24, 2.25, 38.02], [-11.41, 12.65, 37.72], [1.71, 2.73, 35.68], [-11.88, 12.18, 35.37], [0.95, 1.6, 32.31], [-9.64, 14.65, 31.5], [-0.12, 1.56, 29.85], [-9.48, 15.12, 28.89], [-2.14, 3.98, 53.78], [0.27, 3.83, 53.47], [-2.6, 3.52, 51.46], [0.75, 4.31, 51.15], [-1.32, 4.81, 48.47], [-1.17, 2.41, 48.17], [-0.85, 5.29, 46.13], [-1.64, 1.94, 45.82], [-2.08, 4.09, 43.25], [0.33, 3.94, 42.95], [-2.55, 3.62, 40.91], [0.81, 4.41, 40.6], [-1.32, 4.81, 38.02], [-1.17, 2.41, 37.72], [-0.85, 5.29, 35.68], [-1.64, 1.94, 35.37], [-2.17, 4.6, 33.48], [0.57, 3.92, 32.39], [-2.89, 3.49, 30.77], [0.68, 4.56, 30.27], [-4.71, 6.54, 53.78], [-2.29, 6.39, 53.47], [-5.16, 6.08, 51.46], [-1.81, 6.87, 51.15], [-3.88, 7.37, 48.47], [-3.73, 4.97, 48.17], [-3.41, 7.85, 46.13], [-4.2, 4.5, 45.82], [-4.64, 6.66, 43.25], [-2.23, 6.5, 42.95], [-5.11, 6.18, 40.91], [-1.75, 6.97, 40.6], [-3.88, 7.37, 38.02], [-3.73, 4.97, 37.72], [-3.41, 7.85, 35.68], [-4.2, 4.5, 35.37], [-4.45, 7.19, 31.85], [-2.24, 6.72, 32.91], [-3.02, 7.31, 29.84], [-3.26, 4.11, 28.7], [-7.27, 9.1, 53.78], [-4.85, 8.95, 53.47], [-7.72, 8.64, 51.46], [-4.37, 9.43, 51.15], [-6.44, 9.93, 48.47], [-6.29, 7.53, 48.17], [-5.97, 10.41, 46.13], [-6.76, 7.06, 45.82], [-7.2, 9.22, 43.25], [-4.79, 9.06, 42.95], [-7.67, 8.74, 40.91], [-4.31, 9.53, 40.6], [-6.44, 9.93, 38.02], [-6.29, 7.53, 37.72], [-5.97, 10.41, 35.68], [-6.76, 7.06, 35.37], [-6.66, 9.97, 32.23], [-4.38, 9.49, 32.43], [-6.87, 8.99, 30.09], [-6.36, 6.43, 29.22]], "largest_force_eV_per_A": 0.144}, "notes_on_the_results": {"warnings": ["Alone, the slab of BP has states deep in its gap, as a face that isn't fully reconstructed does. Its bare levels, the dipole and the work may therefore be far from a real surface's, and so may the line-up where the crystals hardly bond.", "The joined cell has rearranged, moving an atom of S in GeS by 2.5 Å, and another search could end elsewhere.", "The crystals have begun to react or mix, and the values include that. These atoms have lost at least half of their shortest bonds to their own crystal, and are bonded to the other: 1 Ge of GeS (from S to B).", "The comparison with measurements ranked the pairs of endings by their works of separation less the learned potential's costs of cutting their faces, and wasn't repeated with this ranking."], "why_null": "Values of other_endings, bare_ionisation_energy_eV, bare_electron_affinity_eV, work_of_separation_J_per_m2 and interface_dipole_eV that aren't known to be sound are left out."}, "run_times": ["structure search with the learned potential PET-MAD and D3 (260 atoms): 868 s on 16 vCPUs (Intel Xeon).", "r²SCAN+rVV10 potentials and edges of a bulk crystal in our DFT code, 2 runs (2 to 8 atoms): 6 s each on 16 vCPUs (Intel Xeon).", "HSE06 band edges of a bulk crystal in our DFT code, 2 runs (2 to 8 atoms): 6 to 7 s each on 16 vCPUs (AMD EPYC, Intel Xeon).", "r²SCAN+rVV10 relaxation of a slab in our DFT code, 5 runs (100 to 260 atoms): 169 to 1,600 s each on 16 vCPUs (AMD EPYC, Intel Xeon).", "r²SCAN+rVV10 single point of a slab in our DFT code, 2 runs (260 atoms): 215 to 260 s each on 60 vCPUs (Intel Xeon).", "r²SCAN+rVV10 single point of a slab in our DFT code, 3 runs (100 to 160 atoms): 61 to 178 s each on 16 vCPUs (AMD EPYC, Intel Xeon).", "r²SCAN+rVV10 single points of two or three slabs that differ in their far faces, for the ranking, in our DFT code (40 to 44 atoms): 105 s on 16 vCPUs (Intel Xeon).", "HSE06 band edges of BP, at listed points and over the zone, in our DFT code (2 atoms): 7 s on 16 vCPUs (AMD EPYC).", "HSE06 band edges of GeS, at listed points and over the zone, in our DFT code (8 atoms): 12 s on 16 vCPUs (AMD EPYC)."]}